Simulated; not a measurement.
{"subject": "Diffusion of the Ni interstitial along the Σ3 (111)[1-10] symmetric tilt boundary of NiAl (CsCl type)", "series": ["Interstitials diffusing along the Σ3 (111)[1-10] symmetric tilt boundary of NiAl (CsCl type), in which the moving element changes", "Diffusion of the Ni interstitial along grain boundaries of NiAl (CsCl type), in which the boundary changes"], "method": "Plane-wave PAW r²SCAN, at a cutoff of 480 eV, with no spin–orbit coupling, zero-point energy, tunnelling or entropy. The periodic cell has 128 sites and one defect, 8.1 Å from its images. Its size is fixed, as are the atoms at its second boundary, 13.6 Å away. The perfect crystal's cell has 128 sites, and meshes that are about as dense. A learned potential proposed the defect's forms and the hops between them, some of several atoms at once, within about 4.5 Å of the boundary. An optimiser of ours then relaxed on r²SCAN's forces the forms that might be lowest, and the forms and saddles of the lowest routes, aiming at 0.03 eV/Å, on 6 k-points and with a Gaussian smearing of 0.25 eV. Those runs had no spin. Each relaxed hop was traced from end to end, in steps that move no atom by more than about 1 Å, so a short one may have no points but its ends and its top. No frequencies were calculated. Each energy is a single point on 35 k-points, with a search for lower electronic states, extrapolated from a smearing of 0.15 eV. There the program solves a few k-points and interpolates to the rest, and the search's trials take a coarser mesh. The other methods are such single points on r²SCAN's deciding structures, on 35 k-points, scaled to their own volume of NiAl: PBEsol (360 eV, lengths × 0.9993) and RPBE (360 eV, lengths × 1.0186). Lengths, charges and moments are r²SCAN's. A route is a chain of hops that carries the defect on without end, at least partly along the named direction, and its migration barrier is its highest point over that defect's lowest form. Forms with Ni on the other element's site, beside an extra atom of that, were sought too, and a barrier counts from one if it's lowest. Hops to them weren't sought systematically, though any that turned up count, and that atom wasn't followed away. The clean boundary has the crystal's composition, and a strongly bound defect may mean that a real one doesn't. Each migration barrier counts from the lowest state in its own cell, so where the boundary binds the mover it can have a higher one than the crystal and still carry more.", "known_errors": "In random cases without a gap, a second search, twice as hard and on another potential, changed the easiest direction's value by 0.03 eV on average (2% of the mean value), and by over 0.1 eV in 4 of 32, and the other direction's by 0.02 eV on average (1% of the mean value), and by over 0.1 eV in 3 of 32. In tests, mostly of metals' grain boundaries, a new search in a cell of about twice the area changed the easiest direction's value by 0.15 eV on average (8% of the mean value), and by over 0.1 eV in 7 of 12, and the other direction's by 0.13 eV on average (6% of the mean value), and by over 0.1 eV in 3 of 11. One ordered boundary or interface at 0 K isn't a real one, which is more disordered and has many routes.", "lab_check": "Too few measurements could be compared to pass or fail our migration barriers in conducting compounds. The mean error of r²SCAN was 1.56 eV for 3 loosely measured activation energies of guests in films of TiN (205% of their size, with all of ours too high). Such measurements disagree widely, and a film may have open gaps between its grains.", "clean_boundary": {"method": "r²SCAN", "crystal": "CsCl type", "sigma": 3, "disorientation_deg": 60.0, "energy_J_m2": 0.834, "excess_volume_A": 0.34, "roomiest_hole_radius_A": 1.94, "roomiest_hole_radius_in_the_bulk_A": 1.6, "repeat_in_coincidence_cells": 1, "found_by": "A search of 665 trials on interatomic potentials, ranked by the learned PET-MAD, varied the grains' slide, the boundary's number of atoms and its repeat, at the crystal's composition. r²SCAN relaxed the lowest candidates, and this is the lowest of those that ended soundly, or the simplest that ties with it."}, "in_the_perfect_crystal": [{"defect": "the Ni interstitial", "searched": {"PET-MAD": {"starts": 82, "forms": 2, "paths": 184}, "r²SCAN": {"forms": 2, "paths": 2, "further_tops_looked_at": 9}}, "forms": [{"form": "A", "atoms_between_sites": ["Ni", "Ni"], "Ni_atom_farthest_off_a_site": {"neighbours_A": {"Ni": [2.08, 2.38, 2.39], "Al": [2.13, 2.13, 2.6, 2.6, 2.61, 2.61]}, "next_atom_beyond_those_A": 2.91, "Voronoi_volume_A3": 10.3, "from_the_nearest_Ni_site_A": 1.04, "Bader_charge_e": -1.79}, "host_atoms_well_off_their_sites": 2, "over_the_lowest_form_eV": {"r²SCAN": 0.0}}, {"form": "B", "atoms_between_sites": ["Al", "Ni"], "Ni_atom_farthest_off_a_site": {"neighbours_A": {"Al": [2.05, 2.27, 2.27], "Ni": [2.14, 2.15]}, "next_atom_beyond_those_A": 2.66, "Voronoi_volume_A3": 10.3, "from_the_nearest_Ni_site_A": 1.6}, "host_atoms_well_off_their_sites": 1, "over_the_lowest_form_eV": {"r²SCAN": 0.22}}], "main_hops": [{"hop": 1, "between_forms": ["A", "B"], "atoms_that_move_A": [["Ni", 0.89]], "Ni_at_the_top": {"neighbours_A": {"Al": [2.05, 2.27, 2.27], "Ni": [2.14, 2.15]}, "next_atom_beyond_those_A": 2.66, "Voronoi_volume_A3": 10.3}, "top": "Its higher end, as no barrier was found between the two.", "top_over_its_two_ends_eV": {"r²SCAN": [0.22, 0.0]}, "top_over_the_lowest_form_eV": {"r²SCAN": 0.22}}], "lowest_route_in_any_direction": {"hops_in_a_repeat": 4, "repeat_A": 5.73, "highest_hop": 1, "migration_barrier_eV": {"r²SCAN": 0.22, "PBEsol": 0.2, "RPBE": 0.18}}}], "at_the_boundary": [{"defect": "the Ni interstitial", "searched": {"PET-MAD": {"starts": 164, "forms": 5, "paths": 33}, "r²SCAN": {"forms": 4, "paths": 1, "further_tops_looked_at": 1}}, "forms": [{"form": "A", "atoms_between_sites": ["Ni"], "Ni_atom_farthest_off_a_site": {"height_A": 0.0, "neighbours_A": {"Al": [2.2, 2.2, 2.41, 2.41, 2.42], "Ni": [2.57, 2.58, 2.58, 2.58, 2.58, 2.58]}, "next_atom_beyond_those_A": 3.55, "Voronoi_volume_A3": 10.6, "from_the_nearest_Ni_site_A": 2.61, "Bader_charge_e": -1.85}, "host_atoms_well_off_their_sites": 1, "over_the_lowest_form_eV": {"r²SCAN": 0.0}}, {"form": "B", "antisites": ["Ni on Al"], "atoms_between_sites": ["Al"], "Ni_atom_farthest_off_a_site": {"height_A": 2.45, "neighbours_A": {"Al": [2.2, 2.52, 2.52, 2.52], "Ni": [2.27, 2.42, 2.42, 2.42, 2.58, 2.59, 2.59]}, "next_atom_beyond_those_A": 3.56, "Voronoi_volume_A3": 10.6, "from_the_nearest_Ni_site_A": 1.84}, "host_atoms_well_off_their_sites": 2, "over_the_lowest_form_eV": {"r²SCAN": 1.26}}, {"form": "C", "atoms_between_sites": ["Al", "Al", "Al", "Ni", "Ni", "Ni"], "Ni_atom_farthest_off_a_site": {"height_A": 2.44, "neighbours_A": {"Al": [2.25, 2.34, 2.43, 2.51, 2.72, 2.82], "Ni": [2.26, 2.33, 2.37, 2.51]}, "next_atom_beyond_those_A": 2.96, "Voronoi_volume_A3": 10.9, "from_the_nearest_Ni_site_A": 1.28, "Bader_charge_e": -1.56}, "host_atoms_well_off_their_sites": 5, "over_the_lowest_form_eV": {"r²SCAN": 2.4}}, {"form": "D", "atoms_between_sites": ["Ni", "Ni"], "Ni_atom_farthest_off_a_site": {"height_A": 4.23, "neighbours_A": {"Ni": [2.09, 2.36, 2.38], "Al": [2.14, 2.14, 2.53, 2.56, 2.61, 2.67]}, "next_atom_beyond_those_A": 2.97, "Voronoi_volume_A3": 10.3, "from_the_nearest_Ni_site_A": 1.06, "Bader_charge_e": -1.76}, "host_atoms_well_off_their_sites": 2, "over_the_lowest_form_eV": {"r²SCAN": 3.78}}], "main_hops": [{"hop": 1, "between_forms": ["A", "A"], "atoms_that_move_A": [["Ni", 4.05]], "Ni_at_the_top": {"height_A": 0.0, "neighbours_A": {"Al": [2.22, 2.45, 2.45], "Ni": [2.34, 2.34, 2.63, 2.63, 2.65, 2.65]}, "next_atom_beyond_those_A": 2.99, "Voronoi_volume_A3": 12.4}, "top_over_its_two_ends_eV": {"r²SCAN": [1.99, 1.99]}, "top_over_the_lowest_form_eV": {"r²SCAN": 1.99}}], "lowest_route_along_[1-10]": {"hops_in_a_repeat": 1, "repeat_A": {"[1-10]": 4.05, "[11-2]": 0.0}, "highest_hop": 1, "migration_barrier_eV": {"r²SCAN": 1.99, "PBEsol": 1.94, "RPBE": 1.75}}, "lowest_route_along_[11-2]": {"hops_in_a_repeat": 1, "repeat_A": {"[1-10]": 2.02, "[11-2]": 3.51}, "highest_hop": 1, "migration_barrier_eV": {"r²SCAN": 1.99, "PBEsol": 1.94, "RPBE": 1.75}}}], "result": {"in the perfect crystal": {"migration_barrier_eV": {"r²SCAN": 0.22, "PBEsol": 0.2, "RPBE": 0.18}}, "along [1-10]": {"migration_barrier_eV": {"r²SCAN": 1.99, "PBEsol": 1.94, "RPBE": 1.75}}, "along [11-2]": {"migration_barrier_eV": {"r²SCAN": 1.99, "PBEsol": 1.94, "RPBE": 1.75}}, "segregation_energy_eV_negative_if_bound": {"r²SCAN": -3.67, "PBEsol": -3.53, "RPBE": -3.3}, "easiest_top_over_the_lowest_state_in_the_perfect_crystal_eV": {"r²SCAN": -1.68, "PBEsol": -1.59, "RPBE": -1.55}, "easiest_direction_less_the_perfect_crystal_eV": {"r²SCAN": 1.77, "PBEsol": 1.74, "RPBE": 1.57}, "agreement": "The methods agree on the sign. In r²SCAN, PBEsol and RPBE the migration barrier is higher along the boundary. They span 0.20 eV, or 11% of the largest.", "with_the_segregation_energy_counted": {"about": "That difference plus the segregation energy is the change in the activation energy of the flux that this defect carries, while it's dilute and in equilibrium with the perfect crystal. A strongly bound one soon fills its sites, and then gains less. Another defect may carry more.", "easiest_direction_less_the_perfect_crystal_eV": {"r²SCAN": -1.9, "PBEsol": -1.79, "RPBE": -1.73}, "agreement": "The methods agree on the sign. In r²SCAN, PBEsol and RPBE that flux has a lower activation energy along the boundary. They span 0.17 eV, or 9% of the largest."}, "log10_rates": {"about": "The common logarithm of (kT/h) exp(−E/kT), per second, with that migration barrier as E. The prefactor is assumed, and entropies and correlation are left out, so it may be off by a few powers of ten. It's for a defect that is already there.", "at_100_C": {"easiest direction": {"r²SCAN": -14.0, "PBEsol": -13.3, "RPBE": -10.7, "spread": 3.3}, "perfect crystal": {"r²SCAN": 9.9, "PBEsol": 10.2, "RPBE": 10.5, "spread": 0.6}}, "at_400_C": {"easiest direction": {"r²SCAN": -1.8, "PBEsol": -1.4, "RPBE": 0.0, "spread": 1.8}, "perfect crystal": {"r²SCAN": 11.5, "PBEsol": 11.6, "RPBE": 11.8, "spread": 0.3}}}}, "structures": {"of": "the Ni interstitial, at the boundary, relaxed in r²SCAN", "cell_A": [[8.0999, 0.0, 0.0], [4.05, 7.0148, 0.0], [0.0, 0.0, 27.1272]], "boundary_at_z_A": 13.56, "symbols": "Al Al Al Al Al Al Al Al Al Al Al Al Ni Ni Ni Ni Ni Ni Ni Ni Al Al Al Al Al Al Al Al Al Al Al Al Al Al Al Al Al Al Al Al Al Al Al Al Al Al Al Al Al Al Al Al Al Al Al Al Al Al Al Al Al Al Al Al Al Al Al Al Al Al Al Al Ni Ni Ni Ni Ni Ni Ni Ni Ni Ni Ni Ni Ni Ni Ni Ni Ni Ni Ni Ni Ni Ni Ni Ni Ni Ni Ni Ni Ni Ni Ni Ni Ni Ni Ni Ni Ni Ni Ni Ni Ni Ni Ni Ni Ni Ni Ni Ni Ni Ni Ni Ni Ni Ni Ni Ni Ni", "lowest_form_A": [[1.01, 0.58, 0.0], [3.04, 1.75, 1.76], [3.04, 1.75, 25.37], [3.04, 4.09, 0.0], [5.06, 5.26, 1.76], [5.06, 5.26, 25.37], [5.06, 0.58, 0.0], [7.09, 1.75, 1.76], [7.09, 1.75, 25.37], [7.09, 4.09, 0.0], [9.11, 5.26, 1.76], [9.11, 5.26, 25.37], [5.06, 2.92, 1.18], [5.06, 2.92, 25.95], [7.09, 6.43, 1.18], [7.09, 6.43, 25.95], [9.11, 2.92, 1.18], [9.11, 2.92, 25.95], [11.14, 6.43, 1.18], [11.14, 6.43, 25.95], [5.06, 2.92, 3.51], [1.02, 0.59, 5.09], [3.04, 1.76, 6.75], [5.07, 2.91, 8.4], [1.02, 0.6, 9.99], [3.04, 1.76, 11.78], [5.07, 2.85, 13.56], [3.04, 1.76, 15.35], [1.02, 0.6, 17.13], [5.07, 2.92, 18.72], [3.04, 1.76, 20.37], [1.02, 0.59, 22.04], [5.06, 2.92, 23.62], [7.09, 6.43, 3.51], [3.04, 4.09, 5.09], [5.07, 5.26, 6.68], [7.1, 6.44, 8.41], [3.03, 4.09, 9.99], [5.07, 5.26, 11.36], [7.16, 6.47, 13.56], [5.07, 5.26, 15.76], [3.03, 4.09, 17.13], [7.1, 6.44, 18.72], [5.07, 5.26, 20.45], [3.04, 4.09, 22.04], [7.09, 6.43, 23.62], [9.11, 2.92, 3.52], [5.07, 0.59, 5.08], [7.09, 1.76, 6.75], [9.12, 2.92, 8.43], [5.07, 0.59, 10.0], [7.11, 1.76, 11.78], [9.12, 2.93, 13.56], [7.11, 1.76, 15.35], [5.07, 0.59, 17.13], [9.12, 2.92, 18.7], [7.09, 1.76, 20.37], [5.07, 0.59, 22.04], [9.11, 2.92, 23.61], [11.14, 6.43, 3.51], [7.09, 4.09, 5.09], [9.12, 5.26, 6.75], [11.13, 6.44, 8.4], [7.11, 4.09, 9.99], [9.12, 5.25, 11.78], [11.08, 6.47, 13.56], [9.12, 5.25, 15.35], [7.11, 4.09, 17.13], [11.13, 6.44, 18.72], [9.12, 5.26, 20.37], [7.09, 4.09, 22.04], [11.14, 6.43, 23.62], [1.01, 0.59, 2.57], [3.04, 1.76, 4.27], [5.07, 2.91, 5.94], [1.02, 0.59, 7.55], [3.05, 1.75, 9.24], [5.07, 2.87, 10.92], [1.02, 0.53, 14.77], [5.07, 2.87, 16.2], [3.05, 1.75, 17.89], [1.01, 0.59, 19.58], [5.07, 2.91, 21.19], [3.04, 1.76, 22.86], [1.01, 0.59, 24.56], [3.04, 4.09, 2.57], [5.07, 5.26, 4.25], [7.1, 6.44, 5.94], [3.04, 4.09, 7.55], [5.07, 5.26, 9.05], [7.14, 6.46, 10.93], [3.1, 4.13, 12.36], [3.1, 4.13, 14.77], [7.14, 6.46, 16.2], [5.07, 5.26, 18.08], [3.04, 4.09, 19.57], [7.1, 6.44, 21.19], [5.07, 5.26, 22.88], [3.04, 4.09, 24.56], [5.06, 0.58, 2.56], [7.09, 1.76, 4.27], [9.12, 2.92, 5.97], [5.07, 0.59, 7.54], [7.09, 1.75, 9.24], [9.12, 2.93, 11.01], [5.07, 0.59, 12.36], [5.07, 0.59, 14.76], [9.12, 2.93, 16.12], [7.09, 1.75, 17.89], [5.07, 0.59, 19.59], [9.12, 2.92, 21.16], [7.09, 1.76, 22.86], [5.06, 0.58, 24.56], [7.09, 4.09, 2.57], [9.12, 5.26, 4.27], [11.13, 6.44, 5.94], [7.09, 4.09, 7.55], [9.12, 5.27, 9.24], [11.1, 6.46, 10.92], [7.05, 4.13, 12.36], [7.05, 4.13, 14.77], [11.1, 6.46, 16.2], [9.12, 5.27, 17.89], [7.09, 4.09, 19.58], [11.13, 6.44, 21.19], [9.12, 5.26, 22.86], [7.09, 4.09, 24.56], [1.02, 0.53, 12.36], [1.03, -1.74, 13.56]], "top_of_the_easiest_route_A": [[1.01, 0.58, 0.0], [3.04, 1.75, 1.76], [3.04, 1.75, 25.37], [3.04, 4.09, 0.0], [5.06, 5.26, 1.76], [5.06, 5.26, 25.37], [5.06, 0.58, 0.0], [7.09, 1.75, 1.76], [7.09, 1.75, 25.37], [7.09, 4.09, 0.0], [9.11, 5.26, 1.76], [9.11, 5.26, 25.37], [5.06, 2.92, 1.18], [5.06, 2.92, 25.95], [7.09, 6.43, 1.18], [7.09, 6.43, 25.95], [9.11, 2.92, 1.18], [9.11, 2.92, 25.95], [11.14, 6.43, 1.18], [11.14, 6.43, 25.95], [5.06, 2.93, 3.52], [1.01, 0.59, 5.08], [3.04, 1.76, 6.77], [5.06, 2.93, 8.43], [1.02, 0.59, 10.01], [3.01, 1.78, 11.84], [5.05, 2.94, 13.56], [3.01, 1.78, 15.29], [1.02, 0.59, 17.12], [5.06, 2.93, 18.7], [3.04, 1.76, 20.36], [1.01, 0.59, 22.04], [5.06, 2.93, 23.61], [7.08, 6.44, 3.51], [3.04, 4.1, 5.08], [5.07, 5.26, 6.77], [7.07, 6.44, 8.43], [3.05, 4.1, 9.99], [5.07, 5.32, 11.88], [8.47, 5.58, 13.56], [5.08, 5.32, 15.25], [3.05, 4.1, 17.13], [7.08, 6.44, 18.69], [5.07, 5.26, 20.36], [3.04, 4.1, 22.04], [7.08, 6.44, 23.62], [9.11, 2.92, 3.51], [5.06, 0.59, 5.08], [7.09, 1.76, 6.74], [9.12, 2.91, 8.4], [5.06, 0.61, 9.98], [7.01, 1.79, 11.73], [9.07, 2.89, 13.56], [7.01, 1.79, 15.4], [5.06, 0.61, 17.15], [9.12, 2.91, 18.73], [7.09, 1.76, 20.38], [5.06, 0.59, 22.04], [9.12, 2.92, 23.62], [11.14, 6.44, 3.51], [7.08, 4.1, 5.08], [9.11, 5.27, 6.65], [11.16, 6.44, 8.4], [7.07, 4.1, 9.98], [9.15, 5.24, 11.28], [11.12, 6.49, 13.56], [9.15, 5.24, 15.84], [7.07, 4.1, 17.15], [11.16, 6.44, 18.73], [9.11, 5.27, 20.48], [7.08, 4.1, 22.04], [11.14, 6.43, 23.62], [1.01, 0.58, 2.56], [3.04, 1.76, 4.28], [5.06, 2.93, 5.97], [1.02, 0.59, 7.55], [3.03, 1.76, 9.28], [5.03, 2.97, 10.99], [0.86, 0.66, 14.78], [5.03, 2.97, 16.14], [3.03, 1.76, 17.84], [1.02, 0.59, 19.58], [5.06, 2.93, 21.15], [3.04, 1.76, 22.85], [1.01, 0.58, 24.56], [3.04, 4.09, 2.57], [5.06, 5.27, 4.28], [7.07, 6.45, 5.95], [3.03, 4.1, 7.54], [5.06, 5.27, 9.28], [7.06, 6.46, 11.0], [2.94, 4.18, 12.37], [2.94, 4.18, 14.76], [7.06, 6.46, 16.13], [5.06, 5.27, 17.84], [3.03, 4.1, 19.58], [7.07, 6.45, 21.18], [5.06, 5.27, 22.85], [3.04, 4.09, 24.56], [5.06, 0.59, 2.57], [7.09, 1.76, 4.26], [9.12, 2.91, 5.94], [5.06, 0.58, 7.54], [7.1, 1.76, 9.22], [9.1, 2.88, 10.92], [5.05, 0.53, 12.34], [5.05, 0.53, 14.79], [9.1, 2.88, 16.21], [7.1, 1.76, 17.91], [5.06, 0.58, 19.58], [9.12, 2.91, 21.19], [7.09, 1.76, 22.86], [5.06, 0.59, 24.55], [7.09, 4.09, 2.57], [9.11, 5.26, 4.23], [11.15, 6.44, 5.94], [7.09, 4.1, 7.54], [9.12, 5.26, 8.99], [11.17, 6.47, 10.92], [7.12, 4.1, 12.32], [7.12, 4.09, 14.8], [11.17, 6.47, 16.21], [9.13, 5.26, 18.14], [7.1, 4.1, 19.59], [11.16, 6.44, 21.19], [9.11, 5.26, 22.9], [7.09, 4.09, 24.55], [0.86, 0.66, 12.35], [2.77, 0.06, 13.56]]}, "run_times": ["search for forms and paths on the learned potential PET-MAD (129 atoms): 1,422 s on 16 vCPUs (AMD EPYC).", "r²SCAN relaxations of forms, paths and saddles in the DFT code, 11 runs (129 atoms): 209 to 3,671 s each on 8 vCPUs (AMD EPYC).", "search for forms and paths on the learned potential PET-MAD, 8 runs (129 atoms): 3 to 4,826 s each on 8 vCPUs (AMD EPYC).", "r²SCAN single point, with a search for lower electronic states, in the DFT code, 2 runs (129 atoms): 33 to 37 s each on one H100.", "r²SCAN single point, with a search for lower electronic states, in the DFT code, 8 runs (128 to 129 atoms): 30 to 71 s each on one H200.", "PBEsol stresses of the perfect crystal, for its lattice, in the DFT code (2 atoms): 5 s on 16 vCPUs (AMD EPYC).", "PBEsol single point, with a search for lower electronic states, in the DFT code (129 atoms): 19 s on one H100.", "PBEsol single point, with a search for lower electronic states, in the DFT code, 5 runs (128 to 129 atoms): 16 to 24 s each on one H200.", "RPBE stresses of the perfect crystal, for its lattice, in the DFT code (2 atoms): 7 s on 16 vCPUs (AMD EPYC).", "RPBE single point, with a search for lower electronic states, in the DFT code, 2 runs (128 to 129 atoms): 18 to 27 s each on one H100.", "RPBE single point, with a search for lower electronic states, in the DFT code, 4 runs (128 to 129 atoms): 17 to 21 s each on one H200."]}